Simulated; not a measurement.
{"material": "P6₃/mmc AuSn(10-10) on P6₃/mmc MoS₂(0001)", "family": "metals on semiconductors and insulators", "design": {"substrate": "MoS2", "film": "AuSn", "fit": 1}, "method": "One abrupt interface between two stoichiometric slabs in vacuum, at 0 K, with the film strained to the substrate. Indices are on the axes of each space group's standard setting. Each crystal was relaxed beforehand in r²SCAN+rVV10 in VASP. The learned potential PET-MAD ranked its faces and endings, and with D3 chose the arrangement, and but for magnetic metals and some other magnets set the film's thinning and inner displacements and each slab's far face, which DFT holds as they are. r²SCAN+rVV10 in our DFT code (PAW, 480 eV, dipole correction) relaxed up to 6 Å on each side of the interface, and the same atoms of each slab alone, for up to three pairs of endings. The values are those of the pair with the highest work of separation less the cost of its two cuts, which is the potential's less what the bare slabs gain in DFT. Band edges are those of the unstrained bulk crystals in HSE06, plus any spin–orbit shift from r²SCAN in VASP, lined up by the atoms' potentials in each slab's middle, and followed to the interface along any field there.", "check_against_measurements": {"summary": "The barriers were compared with published measurements on 249 pairs, whatever face was measured and with a pair's two barriers related by its measured gap, and were 0.45 eV off for electrons and 0.53 for holes (root mean square), with the largest misses on wide gaps. Their differences between two substrates under one metal beat predicting none, though for electrons only narrowly without the gaps of over 5 eV, but those between two metals on one substrate didn't: they were 0.44 eV off against 0.38, though 70% of those measured at 0.2 eV or more had the right sign. The works were compared with those of 62 pairs, mostly from liquid drops on ceramics or glass and then raised by 28% (the median by which the solid metals' calculated surface energies exceed their liquids' measured surface tensions), and were 0.76 J/m² too high on average, most of all on nitrides, SiC and diamond, and their differences were worse than predicting none (1.04 against 0.54 J/m²). The dipole is unchecked. Where two metals' barriers were calculated to differ by 0.65 eV or more, the measured difference was typically a third of that, so a ranking of metals is the calculation's, and may not hold in real contacts. The 25 electron barriers that were calculated at 0.6 eV or less, with 1.5 eV or more for holes, were 0.5 eV too low on average. About a fifth of the library was added after this comparison: most of its magnets, ordered alloys and semimetals, every crystal of over 24 atoms, and those with Pr, Nd or a noble gas. Eleven electron barriers with those metals, seven of them Cr's, were then 0.77 eV off, or 0.43 without Cr on BN, which was 2.2 eV too low. Three more were stopped unfinished.", "properties": {"electron barrier": {"bar": "missed, with an error in a change of substrate of 0.63 eV, against a bar of 0.40 and 1.31 for predicting no change", "least_change_taken_as_resolved": "0.65 eV"}, "hole barrier": {"bar": "missed, with an error in a change of substrate of 0.80 eV, against a bar of 0.40 and 1.71 for predicting no change", "least_change_taken_as_resolved": "0.8 eV"}}, "failed": {"a barrier's change between two metals on one substrate": "an error of 0.44 eV, against a bar of 0.40 and 0.38 for predicting no change", "work of separation": "an error in a change of 1.04 J/m², against a bar of 0.45 and 0.54 for predicting no change"}}, "known_limit": "Against measurements of liquid metals on crystals with a gap, this method's works of separation did worse than predicting no change. They are those of ideal, clean faces, and can be many times the measured ones, above all on diamond, SiC and nitrides.", "warnings": ["Nothing tests how far the two crystals would react in time, or whether this interface could be grown. Other faces, endings or oxygen contents can give very different values."], "substrate": {"formula": "MoS2", "space_group": "P6_3/mmc", "lattice_lengths_A": [3.175, 3.175, 12.402], "face": "(0001)", "cells_in_the_ending": 1, "outer_planes_before_relaxing": "S, Mo at 1.6 Å", "on_the_relaxed_bare_face": "each element's outermost atom lies at a depth of 0.0 Å for S and 1.6 Å for Mo", "hse06_gap_eV": 1.45, "r2scan_rvv10_gap_without_spin_orbit_coupling_eV": 1.01, "spin_orbit_coupling_included": true, "bare_ionisation_energy_eV": 5.73, "bare_electron_affinity_eV": 4.29}, "film": {"formula": "AuSn", "space_group": "P6_3/mmc", "lattice_lengths_A": [4.334, 4.334, 5.586], "face": "(10-10)", "cells_in_the_ending": 1, "outer_planes_before_relaxing": "Sn, Au₂ at 1.3 Å, Sn at 2.5 Å", "on_the_relaxed_bare_face": "each element's outermost atom lies at a depth of 0.0 Å for Sn and 1.2 Å for Au", "note": "The lattice lengths are the unstrained crystal's, and the bare levels the strained film's.", "bare_work_function_eV": 4.36}, "fit": "3 cells of AuSn(10-10) on 8 of MoS₂(0001), with [0001] along [1-100], in 69.8 Å² and 144 atoms; the film is strained by −1.6% and −2.3% in the plane and +2.6% along its normal", "values": {"electron_barrier_eV": 0.44, "hole_barrier_eV": 1.01, "work_of_separation_J_per_m2": 0.39, "shortest_distance_across_A": 2.82, "interface_dipole_eV": -0.37}, "standard_errors": {}, "definitions": {"electron_barrier_eV": "The substrate's conduction edge less the Fermi level.", "hole_barrier_eV": "The Fermi level less the substrate's valence edge.", "work_of_separation_J_per_m2": "The energy to part the interface into two relaxed slabs, with the film still strained.", "shortest_distance_across_A": "The shortest distance between an atom of the substrate and one of the film.", "interface_dipole_eV": "How far joining raises the film's levels against the substrate's, from where a common vacuum level puts them."}, "search": ["the learned potential PET-MAD, with D3's dispersion, relaxed 32 placings, and has a work of separation of 0.62 J/m² for this one", "MoS₂ ends, before relaxing and in one cell of its face, in S, Mo at 1.6 Å", "AuSn ends, before relaxing and in one cell of its face, in Sn, Au₂ at 1.3 Å, Sn at 2.5 Å"], "other_endings": [], "bonding": "shortest distance across 2.82 Å (Sn–S, the film's atom first); contacts within 1.17 times their covalent radii and 0.7 Å of both atoms' shortest: Sn–S 1.4 per nm² at 2.82 Å", "structure": {"cell_A": [[0.0, 5.499, 0.0], [-12.699, 0.0, 0.0], [0.0, 0.0, 51.2]], "symbols": "S Mo S S Mo S S Mo S S Mo S S Mo S S Mo S S Mo S S Mo S S Mo S S Mo S S Mo S S Mo S S Mo S S Mo S S Mo S S Mo S S Mo S S Mo S S Mo S S Mo S S Mo S S Mo S S Mo S S Mo S S Mo S S Mo S S Mo S S Mo S S Mo S S Mo S S Mo S S Mo S Sn Au Au Sn Sn Au Au Sn Sn Au Au Sn Sn Au Au Sn Sn Au Au Sn Sn Au Au Sn Sn Au Au Sn Sn Au Au Sn Sn Au Au Sn Sn Au Au Sn Sn Au Au Sn Sn Au Au Sn", "substrate_atoms": 96, "positions_from_the_learned_potential_A": [[-7.94, 0.92, 6.61], [-9.53, 1.83, 8.17], [-7.94, 0.92, 9.72], [-9.52, 1.83, 12.77], [-7.94, 0.92, 14.33], [-9.52, 1.83, 15.89], [-7.94, 0.92, 18.97], [-9.52, 1.83, 20.53], [-7.94, 0.92, 22.09], [-9.52, 1.83, 25.1], [-7.93, 0.89, 26.66], [-9.53, 1.83, 28.17], [-9.53, 3.67, 6.61], [-11.11, 4.58, 8.17], [-9.53, 3.67, 9.72], [-11.11, 4.58, 12.77], [-9.52, 3.67, 14.33], [-11.11, 4.58, 15.89], [-9.52, 3.67, 18.97], [-11.11, 4.58, 20.53], [-9.52, 3.67, 22.09], [-11.11, 4.58, 25.09], [-9.52, 3.68, 26.65], [-11.11, 4.58, 28.22], [-4.76, 0.92, 6.61], [-6.35, 1.83, 8.17], [-4.76, 0.92, 9.72], [-6.35, 1.83, 12.77], [-4.76, 0.92, 14.33], [-6.35, 1.83, 15.89], [-4.76, 0.92, 18.97], [-6.35, 1.83, 20.53], [-4.76, 0.92, 22.09], [-6.34, 1.82, 25.1], [-4.75, 0.9, 26.66], [-6.33, 1.83, 28.19], [-6.35, 3.67, 6.61], [-7.94, 4.58, 8.17], [-6.35, 3.67, 9.72], [-7.94, 4.58, 12.77], [-6.35, 3.67, 14.33], [-7.94, 4.58, 15.89], [-6.35, 3.67, 18.97], [-7.94, 4.58, 20.53], [-6.35, 3.67, 22.09], [-7.93, 4.58, 25.09], [-6.35, 3.67, 26.66], [-7.93, 4.57, 28.23], [-1.59, 0.92, 6.61], [-3.18, 1.83, 8.17], [-1.59, 0.92, 9.72], [-3.17, 1.83, 12.77], [-1.59, 0.92, 14.33], [-3.17, 1.83, 15.89], [-1.59, 0.92, 18.97], [-3.17, 1.83, 20.53], [-1.59, 0.92, 22.09], [-3.17, 1.83, 25.1], [-1.59, 0.9, 26.65], [-3.16, 1.82, 28.21], [-3.18, 3.67, 6.61], [-4.76, 4.58, 8.17], [-3.18, 3.67, 9.72], [-4.76, 4.58, 12.77], [-3.17, 3.67, 14.33], [-4.76, 4.58, 15.89], [-3.17, 3.67, 18.97], [-4.76, 4.58, 20.53], [-3.17, 3.67, 22.09], [-4.75, 4.57, 25.1], [-3.17, 3.66, 26.67], [-4.76, 4.58, 28.23], [-11.11, 0.92, 6.61], [-0.0, 1.83, 8.17], [-11.11, 0.92, 9.72], [-0.0, 1.83, 12.77], [-11.11, 0.92, 14.33], [-0.0, 1.83, 15.89], [-11.11, 0.92, 18.97], [-0.0, 1.83, 20.53], [-11.11, 0.92, 22.09], [-12.7, 1.83, 25.1], [-11.12, 0.9, 26.65], [-0.01, 1.83, 28.19], [-0.0, 3.67, 6.61], [-1.59, 4.58, 8.17], [-0.0, 3.67, 9.72], [-1.59, 4.58, 12.77], [-0.0, 3.67, 14.33], [-1.59, 4.58, 15.89], [-0.0, 3.67, 18.97], [-1.59, 4.58, 20.53], [-0.0, 3.67, 22.09], [-1.59, 4.57, 25.1], [-12.69, 3.67, 26.66], [-1.58, 4.57, 28.23], [-3.4, 4.96, 44.59], [-5.52, 3.58, 43.34], [-5.51, 0.84, 43.35], [-7.63, 2.21, 42.13], [-5.55, 4.96, 40.85], [-3.43, 3.59, 39.59], [-3.43, 0.84, 39.59], [-5.55, 2.21, 38.26], [-3.43, 4.96, 37.07], [-5.55, 3.59, 35.76], [-5.55, 0.83, 35.76], [-7.67, 2.23, 34.5], [-5.57, 4.96, 33.23], [-3.43, 3.6, 32.01], [-3.43, 0.81, 31.97], [-5.55, 2.21, 30.85], [-7.63, 4.96, 44.59], [-9.75, 3.58, 43.34], [-9.75, 0.84, 43.35], [-11.87, 2.21, 42.13], [-9.78, 4.96, 40.85], [-7.67, 3.59, 39.59], [-7.67, 0.84, 39.59], [-9.78, 2.21, 38.26], [-7.67, 4.96, 37.07], [-9.78, 3.59, 35.76], [-9.79, 0.83, 35.76], [-11.9, 2.22, 34.49], [-9.79, 4.95, 33.23], [-7.67, 3.63, 31.89], [-7.67, 0.84, 32.04], [-9.78, 2.17, 30.86], [-11.86, 4.96, 44.59], [-1.28, 3.58, 43.34], [-1.28, 0.84, 43.35], [-3.4, 2.21, 42.13], [-1.31, 4.96, 40.85], [-11.9, 3.59, 39.59], [-11.9, 0.84, 39.59], [-1.32, 2.21, 38.26], [-11.9, 4.96, 37.07], [-1.31, 3.59, 35.75], [-1.31, 0.83, 35.76], [-3.43, 2.2, 34.51], [-1.31, 4.98, 33.23], [-11.91, 3.62, 31.92], [-11.92, 0.83, 31.98], [-1.33, 2.25, 30.76]], "relaxed_positions_A": [[-7.94, 0.92, 6.61], [-9.53, 1.83, 8.17], [-7.94, 0.92, 9.72], [-9.52, 1.83, 12.77], [-7.94, 0.92, 14.33], [-9.52, 1.83, 15.89], [-7.94, 0.92, 18.97], [-9.52, 1.83, 20.53], [-7.94, 0.92, 22.09], [-9.52, 1.81, 25.1], [-7.93, 0.89, 26.65], [-9.52, 1.81, 28.19], [-9.53, 3.67, 6.61], [-11.11, 4.58, 8.17], [-9.53, 3.67, 9.72], [-11.11, 4.58, 12.77], [-9.52, 3.67, 14.33], [-11.11, 4.58, 15.89], [-9.52, 3.67, 18.97], [-11.11, 4.58, 20.53], [-9.52, 3.67, 22.09], [-11.12, 4.56, 25.11], [-9.52, 3.66, 26.65], [-11.1, 4.57, 28.24], [-4.76, 0.92, 6.61], [-6.35, 1.83, 8.17], [-4.76, 0.92, 9.72], [-6.35, 1.83, 12.77], [-4.76, 0.92, 14.33], [-6.35, 1.83, 15.89], [-4.76, 0.92, 18.97], [-6.35, 1.83, 20.53], [-4.76, 0.92, 22.09], [-6.33, 1.81, 25.11], [-4.75, 0.9, 26.67], [-6.35, 1.82, 28.2], [-6.35, 3.67, 6.61], [-7.94, 4.58, 8.17], [-6.35, 3.67, 9.72], [-7.94, 4.58, 12.77], [-6.35, 3.67, 14.33], [-7.94, 4.58, 15.89], [-6.35, 3.67, 18.97], [-7.94, 4.58, 20.53], [-6.35, 3.67, 22.09], [-7.93, 4.56, 25.1], [-6.34, 3.66, 26.66], [-7.94, 4.56, 28.22], [-1.59, 0.92, 6.61], [-3.18, 1.83, 8.17], [-1.59, 0.92, 9.72], [-3.17, 1.83, 12.77], [-1.59, 0.92, 14.33], [-3.17, 1.83, 15.89], [-1.59, 0.92, 18.97], [-3.17, 1.83, 20.53], [-1.59, 0.92, 22.09], [-3.16, 1.82, 25.13], [-1.58, 0.9, 26.68], [-3.17, 1.82, 28.24], [-3.18, 3.67, 6.61], [-4.76, 4.58, 8.17], [-3.18, 3.67, 9.72], [-4.76, 4.58, 12.77], [-3.17, 3.67, 14.33], [-4.76, 4.58, 15.89], [-3.17, 3.67, 18.97], [-4.76, 4.58, 20.53], [-3.17, 3.67, 22.09], [-4.75, 4.57, 25.12], [-3.17, 3.66, 26.69], [-4.77, 4.57, 28.25], [-11.11, 0.92, 6.61], [-0.0, 1.83, 8.17], [-11.11, 0.92, 9.72], [0.0, 1.83, 12.77], [-11.11, 0.92, 14.33], [0.0, 1.83, 15.89], [-11.11, 0.92, 18.97], [0.0, 1.83, 20.53], [-11.11, 0.92, 22.09], [-12.7, 1.82, 25.12], [-11.11, 0.89, 26.66], [0.01, 1.82, 28.23], [-0.0, 3.67, 6.61], [-1.59, 4.58, 8.17], [-0.0, 3.67, 9.72], [-1.59, 4.58, 12.77], [0.0, 3.67, 14.33], [-1.59, 4.58, 15.89], [0.0, 3.67, 18.97], [-1.59, 4.58, 20.53], [0.0, 3.67, 22.09], [-1.59, 4.57, 25.13], [-12.69, 3.66, 26.68], [-1.58, 4.57, 28.26], [-3.41, 4.97, 44.68], [-5.52, 3.59, 43.44], [-5.52, 0.86, 43.45], [-7.64, 2.22, 42.23], [-5.56, 4.97, 40.94], [-3.44, 3.6, 39.68], [-3.44, 0.85, 39.68], [-5.56, 2.22, 38.35], [-3.44, 4.97, 37.17], [-5.56, 3.6, 35.86], [-5.57, 0.85, 35.85], [-7.67, 2.24, 34.53], [-5.57, 4.99, 33.33], [-3.42, 3.63, 32.12], [-3.43, 0.83, 32.09], [-5.54, 2.24, 30.93], [-7.64, 4.97, 44.68], [-9.76, 3.59, 43.44], [-9.76, 0.86, 43.45], [-11.87, 2.22, 42.23], [-9.79, 4.97, 40.94], [-7.67, 3.6, 39.68], [-7.67, 0.85, 39.68], [-9.79, 2.22, 38.35], [-7.67, 4.97, 37.17], [-9.79, 3.6, 35.86], [-9.78, 0.84, 35.84], [-11.9, 2.23, 34.54], [-9.78, 4.97, 33.32], [-7.66, 3.63, 32.03], [-7.67, 0.84, 32.07], [-9.8, 2.23, 30.96], [-11.87, 4.97, 44.68], [-1.29, 3.59, 43.44], [-1.29, 0.86, 43.45], [-3.41, 2.22, 42.23], [-1.32, 4.97, 40.94], [-11.91, 3.6, 39.68], [-11.91, 0.85, 39.68], [-1.32, 2.22, 38.35], [-11.91, 4.97, 37.17], [-1.32, 3.6, 35.85], [-1.32, 0.85, 35.86], [-3.44, 2.21, 34.56], [-1.31, 5.0, 33.34], [-11.93, 3.63, 32.06], [-11.91, 0.84, 32.07], [-1.33, 2.24, 30.9]], "largest_force_eV_per_A": 0.069}, "run_times": ["structure search with the learned potential PET-MAD and D3 (144 atoms): 192 s on 16 vCPUs (AMD EPYC).", "r²SCAN+rVV10 potentials and edges of a bulk crystal in our DFT code (6 atoms): 5 s on 16 vCPUs (Intel Xeon).", "HSE06 band edges of a bulk crystal in our DFT code (6 atoms): 6 s on 16 vCPUs (AMD EPYC).", "r²SCAN+rVV10 relaxation of a slab in our DFT code, 3 runs (48 to 144 atoms): 35 to 330 s each on 16 vCPUs (AMD EPYC).", "r²SCAN+rVV10 single point of a slab in our DFT code (144 atoms): 278 s on 60 vCPUs (AMD EPYC).", "r²SCAN+rVV10 single point of a slab in our DFT code, 2 runs (48 to 96 atoms): 93 to 94 s each on 16 vCPUs (AMD EPYC)."]}